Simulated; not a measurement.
{"title": "Diffusion of Cl through Hf, as an interstitial", "series": ["Cl in elemental metals, between the sites", "Light impurities in Hf, between the sites"], "method": "Plane-wave PAW DFT in VASP 6.6.1, in a neutral periodic cell of the ideal crystal, of fixed size, with no spin–orbit coupling. The supercells have no spin, though PBEsol tested the guest's main structures for a moment. The learned potentials PET-MAD-S 1.6 and PET-OMat-S 1.0 proposed structures and shaped the optimiser's steps, and give none of the values. r²SCAN relaxed them with quicker settings: a coarse 2×2×2 k-mesh, a smearing of 0.2 eV, a cutoff of 400 eV, and softer PAW datasets, some with fewer semicore shells. Those also gave the guest's force constants, by central differences with the host held still. Its final energies are single points at 500 eV, with the recommended or harder datasets, on a 5×5×4 mesh in the coarse mesh's density (Harris's energy), extrapolated from a smearing of 0.1 eV to none. For those each structure was given any symmetry that it had within 0.1 Å, and stretched to those datasets' lattice, which was relaxed at 800 eV. r²SCAN+rVV10, PBEsol and RPBE gave single points at those structures on the coarse mesh, stretched to each one's own lattice (for r²SCAN+rVV10 only to first order, by the pressure), and take r²SCAN's correction for the mesh and its force constants. Each relaxed its own gases and elements.", "search": "Between them the potentials found 7 forms and tried 54 paths. r²SCAN's runs on those that could matter numbered 7 for single points, 1 for relaxations and 2 for searches for saddles. Each new saddle that converged was followed down to its ends. Twenty random cases were searched again, harder and from another seed but with the same potentials. They gave no path that was over 0.02 eV (1%) lower. The guest may push out a host atom that stays near, but the crystal has no other defect. In a real film, grain boundaries are often much faster than the lattice.", "definitions": "A migration barrier is the highest saddle of the lowest path found on which the guest can travel without end in those directions, over its lowest form. Directions are on the conventional cell's three axes. The diffusivity is a lone interstitial's, from harmonic transition-state theory for each hop found, summed over the crystal's network of them. It counts only the guest's own vibrations, and leaves out the host's, tunnelling, recrossing, expansion, melting and changes of phase. The theory fails where a barrier is under a few kT, and an error of 0.1 eV is 0.75 decades at 400 °C. The activation energy and D₀ are those of the tangent to ln D against 1/kT. The permeability is the interstitials' steady flux times a film's thickness, with 1 bar of each named gas on one side and no guest on the other. It assumes a dilute solution, surfaces in equilibrium with the gases, and that no compound of the guest forms, so under a reactive gas it's only a coefficient, to be scaled down to the guest's real activity. A relaxation volume is the defect's swelling of the crystal at a fixed shape: the rise in the cell's pressure times its volume, over the bulk modulus for an even scaling of the perfect crystal. A free crystal's can differ much where the crystal is anisotropic or its atoms shift under pressure, and a small one even in sign. The strain energy is roughly what the even swelling would release, and hasn't been taken off.", "known_errors": "We found no sound measurement for this sort of guest and host, so these values are unchecked. In tests, a still finer mesh moved barriers by up to 0.04 eV (3%) in eight cases, harder datasets at 600 eV by up to 0.01 eV (1%) in six, and a self-consistent density by as much in five. The fine mesh's own correction can be 0.2 eV (about 10%), so the path that the coarse one chose may not be quite the lowest. The cell's size wasn't tested. Relaxation volumes come from the coarse mesh, and were up to 12% off for five interstitials, and probably about 20% for copper's vacancy, though one doubtful test gave 50%. A hop that seemed to lie well under the highest had only one single point, which can miss its top.", "host": {"name": "Hf", "structure": "hexagonal close-packed", "space_group": "P6_3/mmc (194)", "r²SCAN lattice constants, Å": [3.193, 3.193, 5.037], "r²SCAN bulk modulus, under a uniform stretch with no relaxation, GPa": 114, "supercell": "96 sites, about 13 Å or more from their images"}, "traps": "In r²SCAN, a vacancy binds this guest by 1.13 eV. Such traps lower the effective diffusivity, but not the steady permeation by interstitials.", "values": {"migration barrier within the (0 0 1) plane, eV": {"static": {"r²SCAN": 2.08, "r²SCAN+rVV10": 2.09, "PBEsol": 1.85, "RPBE": 1.89}, "with zero-point energies": {"r²SCAN": 2.05, "r²SCAN+rVV10": 2.07, "PBEsol": 1.82, "RPBE": 1.86}}, "migration barrier in all three dimensions, eV": {"static": {"r²SCAN": 2.21, "r²SCAN+rVV10": 2.23, "PBEsol": 2.07, "RPBE": 2.01}, "with zero-point energies": {"r²SCAN": 2.18, "r²SCAN+rVV10": 2.21, "PBEsol": 2.05, "RPBE": 1.99}}, "agreement": "r²SCAN, r²SCAN+rVV10, PBEsol and RPBE put the lowest static barrier from 1.85 to 2.09 eV, a spread of 12% of r²SCAN's value.", "diffusivity in the fastest direction": {"direction, in r²SCAN at 400 °C": "within the (0 0 1) plane", "log₁₀ D, with D in m²/s": {"100 °C": {"r²SCAN": -34.0, "r²SCAN+rVV10": -34.1, "PBEsol": -30.9, "RPBE": -31.4}, "400 °C": {"r²SCAN": -21.5, "r²SCAN+rVV10": -21.6, "PBEsol": -19.8, "RPBE": -20.0}, "800 °C": {"r²SCAN": -15.6, "r²SCAN+rVV10": -15.7, "PBEsol": -14.6, "RPBE": -14.7}}, "activation energy at 400 °C, eV": {"r²SCAN": 2.09, "r²SCAN+rVV10": 2.1, "PBEsol": 1.85, "RPBE": 1.9}, "log₁₀ D₀ at 400 °C, with D₀ in m²/s": {"r²SCAN": -5.8, "r²SCAN+rVV10": -5.8, "PBEsol": -5.9, "RPBE": -5.8}}, "diffusivity in the slowest direction": {"direction, in r²SCAN at 400 °C": "along [0 0 1]", "log₁₀ D, with D in m²/s": {"100 °C": {"r²SCAN": -35.7, "r²SCAN+rVV10": -36.1, "PBEsol": -33.9, "RPBE": -33.1}, "400 °C": {"r²SCAN": -22.5, "r²SCAN+rVV10": -22.7, "PBEsol": -21.4, "RPBE": -21.0}, "800 °C": {"r²SCAN": -16.3, "r²SCAN+rVV10": -16.4, "PBEsol": -15.7, "RPBE": -15.4}}, "activation energy at 400 °C, eV": {"r²SCAN": 2.2, "r²SCAN+rVV10": 2.23, "PBEsol": 2.06, "RPBE": 2.01}, "log₁₀ D₀ at 400 °C, with D₀ in m²/s": {"r²SCAN": -6.0, "r²SCAN+rVV10": -6.0, "PBEsol": -6.0, "RPBE": -6.0}}, "log₁₀ of the permeability in the fastest direction, in atoms m⁻¹ s⁻¹": {"under Cl₂": {"100 °C": {"r²SCAN": -0.2, "r²SCAN+rVV10": 2.0, "PBEsol": 2.3, "RPBE": -7.4}, "400 °C": {"r²SCAN": 7.8, "r²SCAN+rVV10": 9.1, "PBEsol": 9.2, "RPBE": 3.9}, "800 °C": {"r²SCAN": 11.7, "r²SCAN+rVV10": 12.4, "PBEsol": 12.5, "RPBE": 9.2}}, "under HCl and H₂": {"100 °C": {"r²SCAN": -13.5, "r²SCAN+rVV10": -11.2, "PBEsol": -10.5, "RPBE": -19.8}, "400 °C": {"r²SCAN": 0.3, "r²SCAN+rVV10": 1.5, "PBEsol": 1.9, "RPBE": -3.2}, "800 °C": {"r²SCAN": 6.8, "r²SCAN+rVV10": 7.6, "PBEsol": 7.8, "RPBE": 4.6}}}}, "the lowest form, in r²SCAN": {"form": "The guest lies 2.23 Å from the nearest site, which is one of Hf.", "guest's nearest atoms' distances, Å": {"Hf": [2.43, 2.43, 2.43, 2.43, 2.43, 2.43]}, "guest's Bader charge, e": -1.37, "guest's Bader volume, Å³": 16.6, "quanta of the guest's vibrations, meV": [42, 42, 44], "relaxation volume, Å³": 17.9, "strain energy of the fixed cell, eV": 0.05, "atoms around the guest (x y z from it, Å)": "Hf 0.00 1.98 -1.41; Hf -1.71 -0.99 -1.41; Hf 1.71 -0.99 -1.41; Hf -1.71 0.99 1.41; Hf 1.71 0.99 1.41; Hf 0.00 -1.98 1.41; Hf -3.21 1.85 -1.27; Hf 3.21 1.85 -1.27"}, "the highest saddle for travel within the (0 0 1) plane, in r²SCAN": {"on a hop in which": "the guest moves 1.54 Å", "form": "The guest lies 1.58 Å from the nearest site, which is one of Hf. Sites with no atom of their own within 0.7 Å: Hf (1.6 Å from the guest), Hf (1.6 Å from the guest). An atom of Hf (2.3 Å from the guest) lies off the sites, or shares one. An atom of Hf (2.3 Å from the guest) lies off the sites, or shares one.", "guest's nearest atoms' distances, Å": {"Hf": [2.33, 2.33, 2.61, 2.61, 2.76, 2.76]}, "guest's Bader charge, e": -1.24, "guest's Bader volume, Å³": 17.8, "quanta of the guest's vibrations across the path, meV": [24, 55], "relaxation volume, Å³": 18.4, "strain energy of the fixed cell, eV": 0.06, "atoms around the guest (x y z from it, Å)": "Hf 1.40 0.42 -1.82; Hf -1.06 -1.00 1.82; Hf -2.26 0.29 -1.26; Hf 0.88 2.11 1.26; Hf -0.51 -2.45 -1.16; Hf 2.38 -0.79 1.16; Hf -0.64 3.08 -1.32; Hf -2.35 2.09 1.32"}, "the highest saddle for travel in all three dimensions, in r²SCAN": {"on a hop in which": "the guest moves 1.95 Å", "form": "The guest lies 1.64 Å from the nearest site, which is one of Hf.", "guest's nearest atoms' distances, Å": {"Hf": [2.31, 2.31, 2.5, 2.67, 2.8, 2.91]}, "guest's Bader charge, e": -1.19, "guest's Bader volume, Å³": 17.8, "quanta of the guest's vibrations across the path, meV": [29, 57], "relaxation volume, Å³": 20.2, "strain energy of the fixed cell, eV": 0.07, "atoms around the guest (x y z from it, Å)": "Hf -1.32 1.84 0.43; Hf 0.94 -2.06 0.43; Hf 0.80 0.46 -2.32; Hf 2.29 1.32 0.35; Hf -2.40 -1.38 0.41; Hf 0.62 0.36 2.82; Hf -2.53 0.41 -2.21; Hf -0.91 -2.40 -2.21"}, "path": {"about": "These hops can be repeated without end, with any steps between forms that differ by under 0.35 Å, which are taken to have no barrier and aren't listed. Energies here are r²SCAN's with the quicker settings, which can be 0.1 eV or more off, over form A, which is the lowest. A form with no energy wasn't fully relaxed in DFT, and its shape may be a learned potential's.", "forms": {"A": {"energy, eV": 0.0, "form": "The guest lies 2.23 Å from the nearest site, which is one of Hf.", "guest's nearest atoms' distances, Å": {"Hf": [2.43, 2.43, 2.43, 2.43, 2.43, 2.43]}}, "B": {"energy, eV": null, "form": "The guest lies 1.56 Å from the nearest site, which is one of Hf. Sites with no atom of their own within 0.7 Å: Hf (1.6 Å from the guest), Hf (1.6 Å from the guest). An atom of Hf (2.3 Å from the guest) lies off the sites, or shares one. An atom of Hf (2.3 Å from the guest) lies off the sites, or shares one.", "guest's nearest atoms' distances, Å": {"Hf": [2.33, 2.33, 2.63, 2.65, 2.65, 2.67]}}}, "hops": [{"from": "A", "to": "B", "in which": "the guest moves 1.54 Å", "top, eV": 2.05}, {"from": "B", "to": "A", "in which": "the guest moves 1.54 Å", "top, eV": 2.05}]}, "run_times": ["a perfect crystal, relaxed in r²SCAN in VASP, 3 runs (2 atoms): 111 to 262 s each on 32 vCPUs (AMD EPYC).", "a perfect crystal, relaxed in PBEsol in VASP, 2 runs (2 atoms): 123 to 167 s each on 32 vCPUs (AMD EPYC).", "a perfect crystal, relaxed in RPBE in VASP, 2 runs (2 atoms): 101 to 115 s each on 32 vCPUs (AMD EPYC).", "a perfect crystal, relaxed in r²SCAN+rVV10 in VASP, 2 runs (2 atoms): 176 to 178 s each on 32 vCPUs (AMD EPYC).", "a reference gas, relaxed in r²SCAN in VASP, with its vibrations, 3 runs (2 atoms): 197 to 272 s each on 16 vCPUs (AMD EPYC).", "a reference gas, relaxed in PBEsol in VASP, with its vibrations, 3 runs (2 atoms): 118 to 195 s each on 16 vCPUs (AMD EPYC).", "a reference gas, relaxed in RPBE in VASP, with its vibrations, 3 runs (2 atoms): 90 to 118 s each on 16 vCPUs (AMD EPYC).", "a reference gas, relaxed in r²SCAN+rVV10 in VASP, with its vibrations, 3 runs (2 atoms): 550 to 918 s each on 16 vCPUs (AMD EPYC).", "single points in r²SCAN and r²SCAN+rVV10 in VASP, with Bader charges by critic2, and r²SCAN's levels on the fine mesh, 4 runs (96 to 97 atoms): 4,437 to 13,834 s each on 32 vCPUs (AMD EPYC, Intel Xeon).", "a PBEsol single point in VASP, on the coarse mesh, 4 runs (96 to 97 atoms): 1,109 to 1,921 s each on 16 vCPUs (AMD EPYC, Intel Xeon).", "a RPBE single point in VASP, on the coarse mesh, 4 runs (96 to 97 atoms): 1,603 to 2,586 s each on 16 vCPUs (AMD EPYC, Intel Xeon).", "a search for forms and paths with the learned potential PET-MAD-S 1.6, which only proposes structures (97 atoms): 412 s on 8 vCPUs (Intel Xeon).", "a search for forms and paths with the learned potential PET-OMat-S 1.0, which only proposes structures (97 atoms): 297 s on 8 vCPUs (Intel Xeon).", "the choice of the next runs, with any further paths from the learned potential PET-MAD-S 1.6, 3 runs: 2 s each on 4 vCPUs (AMD EPYC, Intel Xeon).", "a r²SCAN single point in VASP, to screen a proposed structure, 7 runs (97 atoms): 787 to 7,939 s each on 16 vCPUs (AMD EPYC, Intel Xeon).", "a r²SCAN relaxation in VASP, with the guest's force constants (97 atoms): 4,606 s on 32 vCPUs (AMD EPYC).", "a r²SCAN search for a saddle in VASP, with the guest's force constants and a descent to its ends, 2 runs (97 atoms): 10,438 to 10,905 s each on 32 vCPUs (AMD EPYC).", "PBEsol single points in VASP, with and without spin, 2 runs (97 atoms): 2,997 to 3,037 s each on 16 vCPUs (AMD EPYC)."]}